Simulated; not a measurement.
{"property": "local vibrational modes of a defect", "host": "monoclinic HfO₂", "formula": "HfO2", "defect": "C on a site of O paired with La on a site of Hf", "symbol": "C_O–La_Hf", "charge": "0", "space_group_of_the_host": "P2_1/c", "series": ["Local modes of C on a site of O paired with another defect, in monoclinic HfO₂", "Local modes of C_O–La_Hf in monoclinic HfO₂, by charge", "Local modes of C_O–La_Hf(0) across hosts"], "method": "Every value is calculated by DFT, and not measured, in the plane-wave PAW program VASP 6.6.1, and is in the meta-GGA r²SCAN unless it's under another method's name. The cell has 96 sites, on the lattice of r²SCAN in our DFT code, with one mean-value k-point, a cutoff of 500 eV and the PAW files C_GW_new, Hf_sv_GW, La_GW and O_GW_new. Each run began with a rough one in PBEsol. The form and spin that it starts from were the lowest at this charge in HSE06, in a search of many sites, shapes and spins in our DFT code, on an earlier build, in which this charge is stable for some Fermi levels. That leaves out states whose carrier spreads into the host's bands. Such a search misses a lower form in about 4% of cases. r²SCAN relaxed that start, and moved the light atom (C#1) by ±0.02 Å along three axes. The other force constants began as the perfect supercell's in r²SCAN, with guessed springs for new bonds. Those that a local mode needs were then calculated, by further moves along it, until at least 95% of it lay along calculated moves. That analysis is by our own code. To compare methods, the screened hybrid HSE06 and the GGAs PBEsol and RPBE were each set to relax the defect in that cell, and to move it there along the highest of those modes, up to three (only the highest of a degenerate set), allowing for a small change in their shape. All keep that one lattice. Each method's own would change its values. There is no dispersion term, spin–orbit coupling, temperature or zero-point expansion of the lattice.", "lab_check": "For modes of heavier atoms, r²SCAN passed a check against 45 measured lines in semiconductors, with none in an oxide. It found no mode for one. Its harmonic values of the rest were 2.0% off on average and 9% at worst, and its changes between defects in one host were 8% off, with the right sign in 269 of the 270 that were over 3%. HSE06 was about 2% off, and PBEsol and RPBE 3 to 4% too low. Over both H and heavier atoms, 45 isotope shifts were 4.6% off. Most of the measured lines were read in abstracts, reviews and tables, and no mode in a gap of the host's bands was among them.", "known_error": "In 95 defects in oxides, nitrides and other crystals with wide gaps, a cell of about twice this size changed local modes by 0.5% on average and 2.6% at most, but for one that relaxed otherwise. A 2×2×2 k-mesh changed those of about 120 defects by 0.2% on average and 3% at most. Harder PAW files at 950 eV changed 115 defects' modes by 0.5% on average and 7% at most. Moving every atom changed three defects' by at most 0.2%. A mode near a band's edge can count as local in one cell and not in another, and one can be missed if it's weakly localised, above all in a gap, or if it lies mostly on a displaced neighbour. Under 1,000 cm⁻¹ HSE06's values, which come from its forces, are now and then rough. ", "definitions": "A local mode here lies outside the perfect crystal's phonon bands (over 1% above their top, or in a gap and 2.5% clear of them), and has at least 30% of its kinetic energy on the light atoms and their neighbours. The defect's other atoms may have modes of their own, which are given apart, and only where they were calculated and lie over 2% above the bands. The point group is that of the atoms within about 3 Å of the defect, to 0.05 Å. Modes that it makes degenerate are given as one, at their mean, since the cell's shape and its k-points can split them, and can lower the point group too. Wavenumbers are harmonic unless they're called anharmonic, and are for each element's commonest isotope. Whether a mode shows in infrared absorption or Raman scattering isn't calculated. A light atom's force constants and own wavenumbers are with every other atom held, along its three principal axes, and aren't lines of a spectrum. Its quartiles are those of the wavenumbers among which its kinetic energy along that axis is shared once all atoms move. Inside the host's bands these are rough, since they rest mostly on the perfect crystal's force constants, and are no sharp lines. A small v is a vacancy.", "structure_in_r²SCAN": {"shape": "One La lies on a 7-fold site of Hf, with 6 O at 2.25 to 2.46 Å and 1 C at 2.56 Å. One C lies 0.86 Å from a 4-fold site of O, with 1 O at 1.41 Å, 3 Hf at 2.12 to 2.48 Å and 1 La at 2.56 Å. Those two atoms are 2.56 Å apart.", "point_group": "C1", "atoms_Å": {"C#1": "0.000 0.000 0.000", "O#2": "-1.247 -0.311 -0.589", "Hf#3": "-0.934 -1.125 1.540", "Hf#4": "-0.327 1.444 -1.570", "Hf#5": "1.821 -1.406 -0.921", "La#6": "1.429 1.448 1.548", "O#7": "-2.627 -2.036 0.993", "O#8": "-2.140 2.295 -1.620"}, "largest_force_left_eV/Å": 0.007}, "electrons_in_r²SCAN": {"net_spin_μB": 1, "moments_in_the_atoms'_spheres_μB": {"C#1": 0.34, "O#2": 0.15, "Hf#5": 0.08}, "least_gap_within_one_spin_at_the_k_point_eV": 1.95, "energies_of_other_net_spins_above_it_unrelaxed_eV": {"3 μB": 3.7}}, "top_of_the_host's_phonon_bands_in_r²SCAN": "820 cm⁻¹, from the force constants of a perfect cell of 144 sites. Those lack the long-range field of the longest longitudinal optical waves, which may lie higher, or in a gap. Without that field a gap among the optical bands can also close, and a mode in it then isn't listed.", "local_modes": [{"r²SCAN_wavenumber_cm⁻¹": 1020, "degeneracy": 1, "lies": "24% above the host's phonon bands", "motion": "It mainly stretches O#2–C#1.", "shares_of_its_kinetic_energy": {"C#1": 0.57, "O#2": 0.42}, "moves_for_a_longest_of_1": {"C#1": "0.88 0.27 0.39", "O#2": "-0.65 -0.21 -0.30", "O#7": "-0.03 0.00 -0.04"}, "changes_of_bonds_with_those_moves": {"C#1–O#2": 1.74, "C#1–Hf#3": 0.25, "C#1–Hf#4": 0.24, "C#1–Hf#5": -0.35, "C#1–La#6": -0.89}, "isotopes_in_r²SCAN": [{"change": "¹³C in place of ¹²C at C#1", "wavenumber_cm⁻¹": 997, "shift_cm⁻¹": -22.6}, {"change": "¹⁸O in place of ¹⁶O at O#2", "wavenumber_cm⁻¹": 996, "shift_cm⁻¹": -23.9}], "by_method_cm⁻¹": {"r²SCAN": 1020, "HSE06": 1078, "PBEsol": 1028, "RPBE": 1005}, "methods'_range_as_%_of_their_mean": 7.0}, {"r²SCAN_wavenumber_cm⁻¹": 831, "degeneracy": 1, "lies": "1% above the host's phonon bands, but so near them that the longest longitudinal optical waves, which the cell lacks, may reach it", "motion": "C#1 moves to and fro between Hf#3 and Hf#4, lengthening one distance as it shortens the other: an asymmetric stretch.", "shares_of_its_kinetic_energy": {"C#1": 0.67, "O#8": 0.08, "O#7": 0.07}, "moves_for_a_longest_of_1": {"C#1": "0.18 0.59 -0.78", "O#2": "0.03 0.05 -0.03", "O#7": "-0.23 -0.15 -0.06", "O#8": "0.24 -0.16 -0.05"}, "changes_of_bonds_with_those_moves": {"C#1–Hf#3": 0.99, "C#1–Hf#4": -0.96}, "isotopes_in_r²SCAN": [{"change": "¹³C in place of ¹²C at C#1", "no_value": "It then mixes with other modes, or no longer counts as local."}], "by_method_cm⁻¹": {"r²SCAN": 831, "HSE06": 831, "PBEsol": 813, "RPBE": 820}, "methods'_range_as_%_of_their_mean": 2.3}], "light_atoms_in_r²SCAN": [{"atom": "C#1", "neighbours_Å": {"O#2": 1.413, "Hf#3": 2.124, "Hf#4": 2.158, "Hf#5": 2.478, "La#6": 2.557}, "principal_axes": [{"axis": "0.88 0.47 0.08", "force_constant_eV/Å²": 28.6, "own_wavenumber_cm⁻¹": 805, "quartiles_cm⁻¹": [330, 830, 1020]}, {"axis": "-0.15 0.45 -0.88", "force_constant_eV/Å²": 27.3, "own_wavenumber_cm⁻¹": 786, "quartiles_cm⁻¹": [750, 830, 830]}, {"axis": "0.45 -0.76 -0.47", "force_constant_eV/Å²": 8.83, "own_wavenumber_cm⁻¹": 447, "quartiles_cm⁻¹": [370, 430, 510]}]}], "bonds_by_method_Å": {"C#1–O#2": {"r²SCAN": 1.413, "HSE06": 1.399, "PBEsol": 1.407, "RPBE": 1.419}}, "host_crystal": {"primitive_cell_Å": ["5.1136 0.0000 -0.0068", "0.0000 5.1816 0.0000", "-0.8647 0.0000 5.2237"], "supercell_matrices": {"96 sites": [[0, 0, -2], [2, 0, 1], [-1, -2, 0]]}}, "run_times": ["r²SCAN relaxation, force constants and local modes, in VASP, in the small cell (96 atoms): 4,786 s on 32 vCPUs (AMD EPYC).", "another method's or cell's relaxation and displacements, in VASP, with no result as it passed its time limit: 43,204 s on 32 vCPUs (Intel Xeon).", "HSE06 relaxation and displacements, in VASP, in the small cell (96 atoms): 31,406 s on 60 vCPUs (AMD EPYC).", "PBEsol relaxation and displacements, in VASP, in the small cell (96 atoms): 1,230 s on 32 vCPUs (AMD EPYC).", "RPBE relaxation and displacements, in VASP, in the small cell (96 atoms): 2,084 s on 32 vCPUs (AMD EPYC).", "r²SCAN single point at another spin, in VASP, in the small cell (96 atoms): 212 s on 32 vCPUs (AMD EPYC)."]}